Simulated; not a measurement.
{"series": "Core-level shifts of Sc in tetragonal SrTiO₃", "what_changes": "its site, its partner and the charge", "about": "These values are gathered from the members' own records, and the series may have further members that aren't given here. A pair of members is compared in the methods that have both. The methods disagree on it if two put it in opposite orders, each by more than any stated margin, and it's otherwise too close to tell if one is within that margin. Signs are counted likewise. A percentage is null where the mean size is within the margin. Agreement between methods doesn't show that they're right.", "quantities": [{"quantity": "its Sc 2p shift, against the line of Sc_Ti(-1) in the same crystal, in eV", "methods_and_checks": ["Each is a ΔSCF shift in VASP, with a whole core hole, on r²SCAN's structure in a cell of 130 sites, and is positive for a higher binding energy. A small v is a vacancy. This method missed its lab check: r²SCAN's shifts of hosts' atoms were a mean 56% off those measured for the same bonds at surfaces, at interfaces and in films, mostly too large at charged defects and too small at neutral ones, and its shifts of guests were 89% off. That of Si–H in silicon had the wrong sign, and no metal's line was checked."], "members": [{"member": "Sc_Ti–Sc_Ti(0), its first Sc", "note": "The Sc has 6 O at 1.98 to 2.55 Å.", "r²SCAN": 0.08, "HSE06": 0.07, "PBEsol": 0.08}, {"member": "Sc_Ti–Sc_Ti(0), its second Sc", "note": "The Sc has 6 O at 2.02 to 2.09 Å.", "r²SCAN": 0.01, "HSE06": 0.0, "PBEsol": 0.02}], "agreement": {"margin": 0.1, "all methods": {"on_each_member's_sign": {"agree": 0, "disagree": 0, "too_close_to_tell": 2}, "on_each_pair's_order": {"agree": 0, "disagree": 0, "too_close_to_tell": 1}}, "HSE06 against r²SCAN": {"on_each_member's_sign": {"agree": 0, "disagree": 0, "too_close_to_tell": 2}, "on_each_pair's_order": {"agree": 0, "disagree": 0, "too_close_to_tell": 1}, "mean_difference": -0.01, "mean_absolute_difference_as_percent_of_the_mean_size": null, "mean_absolute_difference_in_changes_between_members_as_percent_of_their_mean_size": null}, "PBEsol against r²SCAN": {"on_each_member's_sign": {"agree": 0, "disagree": 0, "too_close_to_tell": 2}, "on_each_pair's_order": {"agree": 0, "disagree": 0, "too_close_to_tell": 1}, "mean_difference": 0.005, "mean_absolute_difference_as_percent_of_the_mean_size": null, "mean_absolute_difference_in_changes_between_members_as_percent_of_their_mean_size": null}}}]}